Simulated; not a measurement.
{"material": "R-3m MgAl₂Se₄(0001) on Fd-3m Si(111)", "family": "junctions of semiconductors and insulators", "design": {"substrate": "Si", "film": "MgAl2Se4", "fit": 1}, "method": "One abrupt interface between two stoichiometric slabs in vacuum, at 0 K, with the film strained to the substrate. Indices are on the axes of each space group's standard setting. Each crystal was relaxed beforehand in r²SCAN+rVV10 in VASP. The learned potential PET-MAD ranked its faces and endings, and with D3 chose the arrangement, and but for magnetic metals and some other magnets set the film's thinning and inner displacements and each slab's far face, which DFT holds as they are. r²SCAN+rVV10 in our DFT code (PAW, 480 eV, dipole correction) relaxed up to 6 Å on each side of the interface, and the same atoms of each slab alone, for up to three pairs of endings. The values are those of the pair with the highest work of separation less the cost of its two cuts, which is the potential's less what the bare slabs gain in DFT. A bare slab of diamond, Si, Ge or SiC is then run again, as a single point, from parallel spins on its atoms that lack a fourth neighbour. If that lowers it by over 0.02 J/m², the joined cell is run from the same start. A cell that spin lowers by over 0.005 J/m², and leaves with a force of over 0.3 eV/Å, is relaxed again with it, and each cell's lowest state counts. That is done for the first pair of endings, and for any other that trails it by less than the first's bare slabs gain plus 0.15 J/m², and their ranking then counts each joined cell's gain too. Band edges are those of the unstrained bulk crystals in HSE06, plus any spin–orbit shift, lined up by the atoms' potentials in each slab's middle, and followed to the interface along any field there. The spin–orbit shifts of MgAl₂Se₄ are from r²SCAN in VASP.", "check_against_measurements": {"summary": "The valence offsets were compared with published measurements on 103 pairs, whatever face was measured, and the conduction offsets on 40, many of them derived from measured gaps. They were 0.91 and 0.93 eV off (root mean square). Half of the valence offsets were within 0.38 eV, but 19 missed by over 1 eV, and the worst by 3.9 eV. Sorted afterwards, those with a face that is said to be made neutral by a partly filled plane, or with a warning of a field, did no better than predicting no change, and those with a gap of over 6 eV were about 1.2 eV off. The work and the dipole are unchecked. About a fifth of the library was added after this comparison: most of its magnets, ordered alloys and semimetals, every crystal of over 24 atoms, and those with Pr, Nd or a noble gas.", "properties": {"valence offset": {"bar": "missed, with a mean error in a change of 0.92 eV, against a bar of 0.35 and 1.76 for predicting no change", "least_change_taken_as_resolved": "0.95 eV"}, "conduction offset": {"bar": "missed, with a mean error in a change of 0.70 eV, against a bar of 0.35 and 1.42 for predicting no change", "least_change_taken_as_resolved": "0.95 eV"}}}, "known_limit": "Our DFT code often warns that a k-mesh, which is shifted off Γ, lacks the crystal's symmetry. For 107 bulk crystals with that warning, the HSE06 gaps were within 0.1 eV of VASP's. Its effect on the slabs is untested.", "warnings": ["Nothing tests how far the two crystals would react in time, or whether this interface could be grown. Other faces, endings or oxygen contents can give very different values."], "caution": "Some of these results are doubtful; see the notes after them.", "substrate": {"formula": "Si", "space_group": "Fd-3m", "lattice_lengths_A": [5.431, 5.431, 5.431], "face": "(111)", "cells_in_the_ending": 1, "outer_planes_before_relaxing": "Si, Si at 0.8 Å", "hse06_gap_eV": 1.12, "r2scan_rvv10_gap_without_spin_orbit_coupling_eV": 0.72, "spin_orbit_coupling_included": false, "bare_ionisation_energy_eV": 5.18, "bare_electron_affinity_eV": 4.07}, "film": {"formula": "MgAl2Se4", "space_group": "R-3m", "lattice_lengths_A": [3.874, 3.874, 38.571], "face": "(0001)", "cells_in_the_ending": 1, "outer_planes_before_relaxing": "Se, Al at 1.1 Å", "on_the_relaxed_bare_face": "each element's outermost atom lies at a depth of 0.0 Å for Se, 1.1 Å for Al and 4.8 Å for Mg", "note": "The lattice lengths are the unstrained crystal's, and the bare levels the strained film's.", "hse06_gap_eV": 1.96, "r2scan_rvv10_gap_without_spin_orbit_coupling_eV": 1.75, "spin_orbit_coupling_included": true, "bare_ionisation_energy_eV": 5.35, "bare_electron_affinity_eV": 3.39}, "fit": "1 cell of MgAl₂Se₄(0001) on 1 of Si(111), with [2-1-10] along [10-1], in 12.8 Å² and 31 atoms; the film is strained by −0.9% and −0.9% in the plane and +0.9% along its normal", "values": {"valence_offset_eV": null, "conduction_offset_eV": null, "work_of_separation_J_per_m2": null, "shortest_distance_across_A": null, "interface_dipole_eV": null, "alignment": null}, "standard_errors": {}, "definitions": {"valence_offset_eV": "The film's valence edge less the substrate's.", "conduction_offset_eV": "The film's conduction edge less the substrate's.", "work_of_separation_J_per_m2": "The energy to part the interface into two relaxed slabs, with the film still strained.", "shortest_distance_across_A": "The shortest distance between an atom of the substrate and one of the film.", "interface_dipole_eV": "How far joining raises the film's levels against the substrate's, from where a common vacuum level puts them."}, "search": ["Si ends, before relaxing and in one cell of its face, in Si, Si at 0.8 Å", "MgAl₂Se₄ ends, before relaxing and in one cell of its face, in Se, Al at 1.1 Å", "the far face of Si, away from the interface, is capped with hydrogen, which the count of atoms includes"], "other_endings": [], "bonding": null, "structure": {"cell_A": [[3.84, 0.0, 0.0], [-1.92, 3.326, 0.0], [0.0, 0.0, 64.0]], "symbols": "Si Si Si Si Si Si Si Si Si Si Si Si Si Si Si Si H Se Al Se Mg Se Al Se Se Al Se Mg Se Al Se", "substrate_atoms": 17, "positions_from_the_learned_potential_A": [[0.01, 0.0, 8.7], [1.93, 1.11, 9.46], [1.93, 1.11, 11.81], [0.01, 2.22, 12.59], [-0.0, 2.22, 14.94], [0.0, 0.0, 15.72], [0.0, 0.0, 18.07], [1.92, 1.11, 18.86], [1.92, 1.11, 21.21], [0.0, 2.22, 21.99], [0.0, 2.22, 24.34], [0.0, 0.0, 25.13], [1.92, 3.32, 27.48], [1.92, 1.1, 28.26], [1.91, 1.11, 30.62], [-0.01, 2.22, 31.33], [0.01, 0.01, 7.21], [0.05, 2.22, 56.79], [1.97, 1.11, 55.72], [1.95, 1.11, 53.43], [0.03, 2.22, 51.99], [0.03, 0.0, 50.54], [0.03, 0.0, 48.26], [0.03, 2.22, 47.19], [0.03, 0.0, 43.82], [0.03, 2.22, 42.75], [0.03, 2.22, 40.47], [0.03, 0.0, 39.02], [1.95, 1.11, 37.58], [1.96, 1.1, 35.29], [-1.88, 3.31, 34.22]], "relaxed_positions_A": [[0.01, 0.0, 8.7], [1.93, 1.11, 9.46], [1.93, 1.11, 11.81], [0.01, 2.22, 12.59], [0.0, 2.22, 14.94], [0.0, 0.0, 15.72], [0.0, 0.0, 18.07], [1.92, 1.11, 18.86], [1.92, 1.11, 21.21], [0.0, 2.22, 21.99], [0.0, 2.22, 24.34], [0.0, 0.0, 25.13], [1.93, 3.32, 27.49], [1.93, 1.1, 28.28], [1.92, 1.11, 30.65], [-0.0, 2.22, 31.31], [0.01, 0.01, 7.21], [0.04, 2.22, 56.76], [1.96, 1.11, 55.68], [1.94, 1.11, 53.4], [0.02, 2.22, 51.96], [0.02, 0.0, 50.51], [0.02, 0.0, 48.23], [0.02, 2.22, 47.16], [0.02, 0.0, 43.79], [0.02, 2.22, 42.72], [0.02, 2.22, 40.43], [0.02, 0.0, 38.99], [1.94, 1.11, 37.54], [1.94, 1.11, 35.25], [-1.9, 3.33, 34.17]], "largest_force_eV_per_A": 0.232}, "spins_of_the_dangling_bonds": ["from a start with parallel spins, and in our DFT code's spheres, the one atom with a dangling bond on Si's joining face keeps 0.24 µB when it's bare, and 0.21 µB in the joined cell", "spin on the dangling bonds of its joining face lowers Si's bare slab by 0.20 J/m², once it's relaxed again", "starting the dangling bonds with spin lowers the joined cell by 0.01 J/m²"], "notes_on_the_results": {"warnings": ["Alone, the slab of Si isn't fully reconstructed, and only its spins keep states out of the depths of its gap. Its bare levels, the dipole and the work may therefore be far from a real surface's, and so may the line-up where the crystals hardly bond.", "The joined cell has next to no gap in r²SCAN, so the offsets depend on how the states there are filled.", "The dangling bonds' spins were started only in the collinear ways that the method names, on structures that were found without them. r²SCAN often favours magnetism too much, and the real face may have none."], "why_null": "Values of valence_offset_eV, conduction_offset_eV, work_of_separation_J_per_m2, shortest_distance_across_A, interface_dipole_eV, alignment and bonding that aren't known to be sound are left out."}, "run_times": ["structure search with the learned potential PET-MAD and D3 (31 atoms): 81 s on 16 vCPUs (Intel Xeon).", "r²SCAN+rVV10 potentials and edges of a bulk crystal in our DFT code, 2 runs (2 to 7 atoms): 5 to 10 s each on 16 vCPUs (AMD EPYC, Intel Xeon).", "HSE06 band edges of a bulk crystal in our DFT code, 2 runs (2 to 7 atoms): 6 to 10 s each on 16 vCPUs (AMD EPYC, Intel Xeon).", "r²SCAN+rVV10 relaxation of a slab in our DFT code, 3 runs (14 to 31 atoms): 13 to 43 s each on 16 vCPUs (AMD EPYC, Intel Xeon).", "r²SCAN+rVV10 single point of a slab in our DFT code, 3 runs (14 to 31 atoms): 6 to 55 s each on 16 vCPUs (AMD EPYC, Intel Xeon).", "r²SCAN+rVV10 single point of a slab, from further starts of its spins, in our DFT code, 3 runs (17 to 31 atoms): 17 to 69 s each on 16 vCPUs (AMD EPYC, Intel Xeon).", "r²SCAN+rVV10 relaxation of a slab, from further starts of its spins, in our DFT code (17 atoms): 55 s on 16 vCPUs (AMD EPYC).", "HSE06 band edges of Si, at listed points and over the zone, in our DFT code (2 atoms): 7 s on 16 vCPUs (AMD EPYC).", "HSE06 band edges of MgAl₂Se₄, at listed points and over the zone, in our DFT code (7 atoms): 17 s on 16 vCPUs (AMD EPYC)."]}